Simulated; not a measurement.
{"property": "segregation of a dopant, solute or vacancy to a planar fault", "host": "SiC", "host_structure": "4H", "fault": "stacking fault (4,1) on (0 0 0 1)", "guest": "B on a site of Si, at a charge of −1", "series": ["Guests on sites of Si at the stacking fault (4,1) on (0 0 0 1) in 4H-SiC"], "definition": "A segregation energy is that of the cell with the guest at a site, less that with it at the reference, 10.4 Å from the fault's middle. A negative one means that the fault binds the guest. The fault's numbers are Zhdanov's, counted towards the Si face. The cell has a uniform background of opposite charge, and no free carriers. The record is for this charge alone, which needn't be the stable one. The fault is polar: in r²SCAN an electron's potential energy steps by −0.068 eV across it, as the height rises towards the cation face. So a negative guest lies 0.068 eV higher anywhere below the fault, until free carriers screen the step. Its energies are shifted to count from the crystal on the other side, with the repeated cell's own field taken out. Every method takes r²SCAN's step, so they agree more than they otherwise would. The perfect crystal has two unlike sites, and the reference is the lower, which is hexagonal. Far from the fault the cubic one lies 0.039 eV higher in r²SCAN, and that much of such a site's energy isn't the fault's doing.", "method": "r²SCAN in VASP 6.6.1, with plane waves and PAW, in a fixed periodic cell of 216 sites, in which the faults lie 23 Å apart and the guest 10.7 Å from its images. The learned potential PET-MAD, which knows no charge, relaxed 24 starts, with the guest or its neighbours pushed off each site. r²SCAN relaxed every atom, from each ideal site, shaken and without symmetry. It took the PAW files C, Si and B, and our own optimiser moved the atoms. Any Bader charges are critic2's, on VASP's grid, and any moments are within the PAW spheres. The plane waves had a cutoff of 500 eV, with Gaussian smearing of 0.01 eV, and energies are taken to zero width. The k-mesh was 2×2×1, shifted off Γ. Each final structure was run with and without spin, unless it had closed shells and a gap of over 0.4 eV, and the lower state kept. HSE06 and PBEsol repeated the main sites as single points on r²SCAN's structures, at 500 and 500 eV. The structures were scaled by 1.001 for PBEsol, which brings the pure host to that functional's own volume. HSE06 began from r²SCAN's spin, at the one k-point (¼, ¼, ¼) and with a coarser grid for the orbitals, and its energies add r²SCAN's change from those to its own mesh and grid. There is no spin–orbit coupling, and no vibration or temperature. Neighbours are listed out to 2.30 Å, or to 1.22 times the nearest one's distance if that is more. The clean fault's and the perfect crystal's values are from smaller cells, with their own meshes and cutoffs. VASP's warning BRMIX is harmless where it comes from starting a charged cell with neutral atoms' densities.", "known_errors": "No segregation energy has been checked against a measurement. Wider or longer cells moved ten guests' energies by 0.003 eV (3%) on average, and at most by 0.019. A search with about three times the starts, and harder shakes, changed one of 32 cases drawn at random by over 0.01 eV: an interstitial H, by 0.08. None of those guests had a lone pair. Any checks and tests that are quoted were made in another program, our DFT code, on like cells. On 33 cases in semiconductors, the two programs' segregation energies differed on average by 0.005 eV (2%) in r²SCAN and 0.004 (2%) in HSE06, and at most by 0.04 of 1.5 eV.", "segregation_energy_on_the_site_nearest_the_fault's_middle_eV": {"r2SCAN": -0.014, "HSE06": -0.013, "PBEsol": -0.008}, "agreement": "A method is within 0.01 of zero, so the sign is unsure. They span 0.006, or 51% of their mean size.", "lowest_site_near_the_fault": {"height_ang": 2.82, "segregation_energy_eV": {"r2SCAN": -0.054, "HSE06": -0.058, "PBEsol": -0.051}}, "sites": [{"height_ang": 0.31, "segregation_energy_eV": {"r2SCAN": -0.014, "HSE06": -0.013, "PBEsol": -0.008}, "r2SCAN": {"without_the_guest": {"stacking": "cubic", "neighbours_ang": "3 C at 1.883, 1 C at 1.888"}, "neighbours_ang": "3 C at 1.764, 1 C at 1.775", "move_off_the_site_ang": 0.0, "bader_charge_e": 1.8, "gap_on_a_mesh_that_misses_the_band_edges_eV": 2.57}}, {"height_ang": -2.21, "segregation_energy_eV": {"r2SCAN": 0.048, "HSE06": 0.051, "PBEsol": 0.052}, "r2SCAN": {"without_the_guest": {"stacking": "cubic", "neighbours_ang": "3 C at 1.883, 1 C at 1.888"}, "neighbours_ang": "3 C at 1.765, 1 C at 1.773", "move_off_the_site_ang": 0.0, "bader_charge_e": 1.8, "gap_on_a_mesh_that_misses_the_band_edges_eV": 2.5}}, {"height_ang": 2.82, "segregation_energy_eV": {"r2SCAN": -0.054, "HSE06": -0.058, "PBEsol": -0.051}, "r2SCAN": {"without_the_guest": {"stacking": "hexagonal", "neighbours_ang": "3 C at 1.885, 1 C at 1.893"}, "neighbours_ang": "3 C at 1.765, 1 C at 1.785", "move_off_the_site_ang": 0.0, "bader_charge_e": 1.8, "gap_on_a_mesh_that_misses_the_band_edges_eV": 2.46}}, {"height_ang": -4.72, "segregation_energy_eV": {"r2SCAN": 0.106}, "r2SCAN": {"without_the_guest": {"stacking": "cubic", "neighbours_ang": "3 C at 1.882, 1 C at 1.888"}, "neighbours_ang": "4 C at 1.764", "move_off_the_site_ang": 0.01, "bader_charge_e": 1.8, "gap_on_a_mesh_that_misses_the_band_edges_eV": 2.35}}, {"height_ang": -9.76, "segregation_energy_eV": {"r2SCAN": 0.107}, "r2SCAN": {"without_the_guest": {"stacking": "cubic", "neighbours_ang": "3 C at 1.882, 1 C at 1.887"}, "neighbours_ang": "4 C at 1.764", "move_off_the_site_ang": 0.01, "bader_charge_e": 1.8, "gap_on_a_mesh_that_misses_the_band_edges_eV": 2.19}}, {"height_ang": 10.38, "role": "the reference", "stands_at_eV": 0.0, "r2SCAN": {"without_the_guest": {"stacking": "hexagonal", "neighbours_ang": "3 C at 1.885, 1 C at 1.893"}, "neighbours_ang": "3 C at 1.765, 1 C at 1.783", "move_off_the_site_ang": 0.0, "bader_charge_e": 1.8, "gap_on_a_mesh_that_misses_the_band_edges_eV": 2.2}}], "clean_fault_r2SCAN": {"energy_mJ_per_m2": 15.2, "expansion_along_the_normal_ang": -0.001, "volume_for_each_site_ang3": 10.31}, "perfect_crystal_r2SCAN": {"space_group": "P6_3mc (186)", "unstrained_cell_to_which_the_indices_refer": {"a_ang": 3.076, "b_ang": 3.076, "c_ang": 10.071, "alpha": 90.0, "beta": 90.0, "gamma": 120.0}, "bulk_modulus_at_fixed_shape_and_sites_GPa": 228, "unstrained_gap_on_its_own_denser_mesh_eV": 2.61}, "structures_r2SCAN": {"about": "The atoms are those nearest the guest, in Å from it, with z along the fault's normal.", "cell_ang": [[9.228, -5.328, 0.0], [0.0, 10.655, 0.0], [0.0, 0.0, 22.658]], "at_a_height_of_0.31_ang": ["B 0.000 0.000 0.000", "C -1.441 -0.832 -0.582", "C 0.000 1.666 -0.583", "C 1.443 -0.833 -0.583", "C 0.000 0.000 1.775", "Si -1.516 -0.875 -2.463", "Si 0.001 1.752 -2.463", "Si 1.518 -0.875 -2.463", "Si -1.517 -2.621 -0.002", "Si -3.028 -0.003 -0.002", "Si 1.512 2.625 -0.002", "Si 3.029 -0.003 -0.002", "Si 0.001 -1.743 2.477", "Si 1.518 -2.621 -0.002", "Si -1.509 0.872 2.478", "Si -1.511 2.625 -0.002", "Si 1.510 0.872 2.477"], "at_the_reference": ["B 0.000 0.000 0.000", "C -1.442 -0.832 -0.585", "C 1.443 -0.832 -0.585", "C 0.001 1.666 -0.585", "C 0.000 0.000 1.783", "Si -1.517 -0.875 -2.464", "Si 1.517 -0.875 -2.464", "Si 0.000 1.752 -2.464", "Si -1.510 -0.872 2.476", "Si -1.514 -2.623 0.000", "Si 1.511 -0.872 2.476", "Si 0.001 1.744 2.475", "Si 1.515 -2.623 0.000", "Si -3.029 0.000 0.000", "Si -1.514 2.624 0.000", "Si 1.515 2.624 0.000", "Si 3.030 0.000 0.000"]}, "run_times": ["r²SCAN relaxation of the perfect crystal, in VASP (8 atoms): 614 s on 16 vCPUs (AMD EPYC).", "r²SCAN relaxation of a fault, with single points of it and of the perfect crystal, in VASP, 2 runs (18 to 42 atoms): 239 to 619 s each on 32 vCPUs (AMD EPYC, Intel Xeon).", "a search of a guest's sites and forms on the learned potential PET-MAD (216 atoms): 86 s on 16 vCPUs (Intel Xeon).", "r²SCAN runs of the wide cell without a guest, in VASP, 2 runs (216 atoms): 315 to 3,154 s each on 32 vCPUs (AMD EPYC).", "r²SCAN relaxation and single point of a guest at one site, in VASP, 6 runs (216 atoms): 2,042 to 4,003 s each on 32 vCPUs (AMD EPYC, Intel Xeon).", "HSE06 single points on r²SCAN's structures, in VASP, 4 runs (216 atoms): 882 to 1,826 s each on 32 vCPUs (AMD EPYC).", "PBEsol search for the perfect crystal's volume, in VASP (8 atoms): 41 s on 16 vCPUs (AMD EPYC).", "PBEsol single points on r²SCAN's structures, in VASP, 4 runs (216 atoms): 189 to 334 s each on 32 vCPUs (AMD EPYC, Intel Xeon)."]}